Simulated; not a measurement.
{"series": "Wet etching by HF with acetic acid, with 3 further water molecules: Si(NH₂)₃ bound to N", "what_changes": "the group that leaves", "about": "These values are gathered from the members' own records, and the series may have further members that aren't given here. A pair of members is compared in the methods that have both. The methods disagree on it if two put it in opposite orders, each by more than any stated margin, and it's otherwise too close to tell if one is within that margin. Signs are counted likewise. A percentage is null where the mean size is within the margin. Agreement between methods doesn't show that they're right.", "quantities": [{"quantity": "the free-energy barrier at 25 °C, in kJ/mol, as the largest rise from the separate reactants, their complex or an intermediate", "methods_and_checks": ["Each cluster is a free molecule, whose name gives the bond that breaks after a dash, or as atoms 1 and 2 of its SMILES, and one step's rate isn't a film's etch rate. The functionals' values are def2-TZVPD single points by PySCF 2.15.1, in SMD water unless another continuum is named, on B3LYP-D4's structures, which a learned potential proposed, and with B3LYP-D4's vibrations. Any CCSD(T) is Psi4 1.11's DLPNO, with MP2's correction to the basis limit and ωB97M-V's solvation. The separate reactants are the cluster alone, and the etchant with its waters, each at 1 mol/L but for water, which is pure. Every method's barrier is along the path whose top is the lowest found by ωB97M-V, though it may start from a minimum beside that path, and every method's highest free energy is on that same path, which needn't be the lowest by the other methods. These calculations missed their check against measurements. ωB97M-V's barriers are 13 kJ/mol (17%) off on average for molecules in water, and order 49 of 53 clearly different pairs rightly, but its differences are about as far off as the measured ones are large. Against films' etch rates it's 27 kJ/mol (30%) off for Si, Ge and their compounds, and 44 (54%) too low for metals' oxides. It orders only 24 of 35 clear pairs of films rightly, and wrongly makes nitride faster than silica in dilute HF, and Ge slower than Si in H₂O₂.", "The etchant's parts start together, and the cost of bringing them together from a dilute bath is left out."]}, {"quantity": "the path's highest free energy above the separate reactants at 25 °C, in kJ/mol", "methods_and_checks": ["Each cluster is a free molecule, whose name gives the bond that breaks after a dash, or as atoms 1 and 2 of its SMILES, and one step's rate isn't a film's etch rate. The functionals' values are def2-TZVPD single points by PySCF 2.15.1, in SMD water unless another continuum is named, on B3LYP-D4's structures, which a learned potential proposed, and with B3LYP-D4's vibrations. Any CCSD(T) is Psi4 1.11's DLPNO, with MP2's correction to the basis limit and ωB97M-V's solvation. The separate reactants are the cluster alone, and the etchant with its waters, each at 1 mol/L but for water, which is pure. Every method's barrier is along the path whose top is the lowest found by ωB97M-V, though it may start from a minimum beside that path, and every method's highest free energy is on that same path, which needn't be the lowest by the other methods. These calculations missed their check against measurements. ωB97M-V's barriers are 13 kJ/mol (17%) off on average for molecules in water, and order 49 of 53 clearly different pairs rightly, but its differences are about as far off as the measured ones are large. Against films' etch rates it's 27 kJ/mol (30%) off for Si, Ge and their compounds, and 44 (54%) too low for metals' oxides. It orders only 24 of 35 clear pairs of films rightly, and wrongly makes nitride faster than silica in dilute HF, and Ge slower than Si in H₂O₂.", "The etchant's parts start together, and the cost of bringing them together from a dilute bath is left out."], "members": [{"member": "Si(NH₂)₃–NH₂", "ωB97M-V": -4.4, "PBE0-D3(BJ)": -1.6, "r²SCAN-D4": -7.2, "LC-ωPBE-D3(BJ)": -4.4, "ωB97M-V in C-PCM": 11.6}, {"member": "Si(NH₂)₃–NHSiH₃", "ωB97M-V": -1.7, "PBE0-D3(BJ)": 1.8, "r²SCAN-D4": -3.8, "LC-ωPBE-D3(BJ)": -2.9, "ωB97M-V in C-PCM": 14.1}, {"member": "Si(NH₂)₃–N(SiH₃)₂", "ωB97M-V": 3.9, "PBE0-D3(BJ)": 6.5, "r²SCAN-D4": 2.6, "LC-ωPBE-D3(BJ)": 3.2, "ωB97M-V in C-PCM": 19.0}], "agreement": {"margin": 4.0, "all methods": {"on_each_member's_sign": {"agree": 0, "disagree": 1, "too_close_to_tell": 2}, "on_each_pair's_order": {"agree": 2, "disagree": 0, "too_close_to_tell": 1}}, "PBE0-D3(BJ) against ωB97M-V": {"on_each_member's_sign": {"agree": 0, "disagree": 0, "too_close_to_tell": 3}, "on_each_pair's_order": {"agree": 2, "disagree": 0, "too_close_to_tell": 1}, "mean_difference": 2.97, "mean_absolute_difference_as_percent_of_the_mean_size": null, "mean_absolute_difference_in_changes_between_members_as_percent_of_their_mean_size": 10.8}, "r²SCAN-D4 against ωB97M-V": {"on_each_member's_sign": {"agree": 1, "disagree": 0, "too_close_to_tell": 2}, "on_each_pair's_order": {"agree": 2, "disagree": 0, "too_close_to_tell": 1}, "mean_difference": -2.07, "mean_absolute_difference_as_percent_of_the_mean_size": null, "mean_absolute_difference_in_changes_between_members_as_percent_of_their_mean_size": 18.1}, "LC-ωPBE-D3(BJ) against ωB97M-V": {"on_each_member's_sign": {"agree": 1, "disagree": 0, "too_close_to_tell": 2}, "on_each_pair's_order": {"agree": 2, "disagree": 0, "too_close_to_tell": 1}, "mean_difference": -0.633, "mean_absolute_difference_as_percent_of_the_mean_size": null, "mean_absolute_difference_in_changes_between_members_as_percent_of_their_mean_size": 14.5}, "ωB97M-V in C-PCM against ωB97M-V": {"on_each_member's_sign": {"agree": 0, "disagree": 1, "too_close_to_tell": 2}, "on_each_pair's_order": {"agree": 2, "disagree": 0, "too_close_to_tell": 1}, "mean_difference": 15.6, "mean_absolute_difference_as_percent_of_the_mean_size": null, "mean_absolute_difference_in_changes_between_members_as_percent_of_their_mean_size": 10.8}}}]}